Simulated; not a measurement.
{"material": "Fm-3m ScSb(100) on P6₃/mmc InGaO₃(11-20)", "family": "metals on semiconductors and insulators", "design": {"substrate": "InGaO3", "film": "ScSb", "fit": 1}, "method": "One abrupt interface between two stoichiometric slabs in vacuum, at 0 K, with the film strained to the substrate. Indices are on the axes of each space group's standard setting. Each crystal was relaxed beforehand in r²SCAN+rVV10 in VASP. The learned potential PET-MAD ranked its faces and endings, and with D3 chose the arrangement, and but for magnetic metals and some other magnets set the film's thinning and inner displacements and each slab's far face, which DFT holds as they are. r²SCAN+rVV10 in our DFT code (PAW, 480 eV, dipole correction) relaxed up to 6 Å on each side of the interface, and the same atoms of each slab alone, for up to three pairs of endings. The values are those of the pair with the highest work of separation less the cost of its two cuts, which is the potential's less what the bare slabs gain in DFT. Band edges are those of the unstrained bulk crystals in HSE06, plus any spin–orbit shift from r²SCAN in VASP, lined up by the atoms' potentials in each slab's middle, and followed to the interface along any field there.", "check_against_measurements": {"summary": "The barriers were compared with published measurements on 249 pairs, whatever face was measured and with a pair's two barriers related by its measured gap, and were 0.45 eV off for electrons and 0.53 for holes (root mean square), with the largest misses on wide gaps. Their differences between two substrates under one metal beat predicting none, though for electrons only narrowly without the gaps of over 5 eV, but those between two metals on one substrate didn't: they were 0.44 eV off against 0.38, though 70% of those measured at 0.2 eV or more had the right sign. The works were compared with those of 62 pairs, mostly from liquid drops on ceramics or glass and then raised by 28% (the median by which the solid metals' calculated surface energies exceed their liquids' measured surface tensions), and were 0.76 J/m² too high on average, most of all on nitrides, SiC and diamond, and their differences were worse than predicting none (1.04 against 0.54 J/m²). The dipole is unchecked. Where two metals' barriers were calculated to differ by 0.65 eV or more, the measured difference was typically a third of that, so a ranking of metals is the calculation's, and may not hold in real contacts. The 25 electron barriers that were calculated at 0.6 eV or less, with 1.5 eV or more for holes, were 0.5 eV too low on average. About a fifth of the library was added after this comparison: most of its magnets, ordered alloys and semimetals, every crystal of over 24 atoms, and those with Pr, Nd or a noble gas. Eleven electron barriers with those metals, seven of them Cr's, were then 0.77 eV off, or 0.43 without Cr on BN, which was 2.2 eV too low. Three more were stopped unfinished.", "properties": {"electron barrier": {"bar": "missed, with an error in a change of substrate of 0.63 eV, against a bar of 0.40 and 1.31 for predicting no change", "least_change_taken_as_resolved": "0.65 eV"}, "hole barrier": {"bar": "missed, with an error in a change of substrate of 0.80 eV, against a bar of 0.40 and 1.71 for predicting no change", "least_change_taken_as_resolved": "0.8 eV"}}, "failed": {"a barrier's change between two metals on one substrate": "an error of 0.44 eV, against a bar of 0.40 and 0.38 for predicting no change", "work of separation": "an error in a change of 1.04 J/m², against a bar of 0.45 and 0.54 for predicting no change"}}, "known_limit": "Against measurements of liquid metals on crystals with a gap, this method's works of separation did worse than predicting no change. They are those of ideal, clean faces, and can be many times the measured ones, above all on diamond, SiC and nitrides.", "warnings": ["Nothing tests how far the two crystals would react in time, or whether this interface could be grown. Other faces, endings or oxygen contents can give very different values."], "caution": "Some of these results are doubtful; see the notes after them.", "substrate": {"formula": "InGaO3", "space_group": "P6_3/mmc", "lattice_lengths_A": [3.322, 3.322, 12.027], "face": "(11-20)", "cells_in_the_ending": 1, "outer_planes_before_relaxing": "In₂Ga₂O₆, In₂Ga₂O₆ at 1.7 Å", "on_the_relaxed_bare_face": "each element's outermost atom lies at a depth of 0.0 Å for O, 0.2 Å for In and 0.3 Å for Ga", "hse06_gap_eV": 3.3, "r2scan_rvv10_gap_without_spin_orbit_coupling_eV": 2.19, "spin_orbit_coupling_included": true, "bare_ionisation_energy_eV": 7.21, "bare_electron_affinity_eV": 3.91}, "film": {"formula": "ScSb", "space_group": "Fm-3m", "lattice_lengths_A": [5.872, 5.872, 5.872], "face": "(100)", "cells_in_the_ending": 1, "outer_planes_before_relaxing": "ScSb, ScSb at 2.9 Å", "on_the_relaxed_bare_face": "each element's outermost atom lies at a depth of 0.0 Å for Sb and 0.3 Å for Sc", "note": "The lattice lengths are the unstrained crystal's, and the bare levels the strained film's.", "bare_work_function_eV": 4.28}, "fit": "4 cells of ScSb(100) on 1 of InGaO₃(11-20), with [001] along [1-100], in 69.2 Å² and 142 atoms; the film is strained by +2.4% and −2.0% in the plane and +0.1% along its normal", "values": {"electron_barrier_eV": -0.2, "hole_barrier_eV": 3.5, "work_of_separation_J_per_m2": 2.05, "shortest_distance_across_A": 2.08, "interface_dipole_eV": 0.57}, "standard_errors": {"electron_barrier_eV": 0.2, "hole_barrier_eV": 0.2, "interface_dipole_eV": 0.2}, "definitions": {"electron_barrier_eV": "The substrate's conduction edge less the Fermi level.", "hole_barrier_eV": "The Fermi level less the substrate's valence edge.", "work_of_separation_J_per_m2": "The energy to part the interface into two relaxed slabs, with the film still strained.", "shortest_distance_across_A": "The shortest distance between an atom of the substrate and one of the film.", "interface_dipole_eV": "How far joining raises the film's levels against the substrate's, from where a common vacuum level puts them.", "standard_errors": "Rough allowances for tied endings, a field in a slab, charge in r²SCAN's bands or a semimetal's gap on the k-mesh. They aren't statistical, and leave out the method's own error."}, "search": ["the learned potential PET-MAD, with D3's dispersion, relaxed 32 placings, and has a work of separation of 2.13 J/m² for this one", "InGaO₃ ends, before relaxing and in one cell of its face, in In₂Ga₂O₆, In₂Ga₂O₆ at 1.7 Å", "ScSb ends, before relaxing and in one cell of its face, in ScSb, ScSb at 2.9 Å"], "other_endings": [], "bonding": "shortest distance across 2.08 Å (Sc–O, the film's atom first); contacts within 1.17 times their covalent radii and 0.7 Å of both atoms' shortest: Sc–O 8.7 per nm² at 2.08–2.13 Å, Sb–Ga 2.9 per nm² at 2.64 Å, Sb–In 2.9 per nm² at 2.69 Å", "structure": {"cell_A": [[5.753, 0.0, 0.0], [0.0, 12.027, 0.0], [0.0, 0.0, 43.2]], "symbols": "In In Ga Ga O O O O O O In In Ga Ga O O O O O O In In Ga Ga O O O O O O In In Ga Ga O O O O O O In In Ga Ga O O O O O O In In Ga Ga O O O O O O In In Ga Ga O O O O O O In In Ga Ga O O O O O O In In Ga Ga O O O O O O In In Ga Ga O O O O O O In In Ga Ga O O O O O O Sc Sb Sc Sb Sc Sb Sc Sb Sc Sb Sc Sb Sc Sb Sc Sb Sc Sb Sc Sb Sc Sb Sc Sb Sc Sb Sc Sb Sc Sb Sc Sb", "substrate_atoms": 110, "positions_from_the_learned_potential_A": [[5.73, 11.67, 7.76], [0.03, 5.65, 7.76], [4.19, 2.96, 7.84], [1.57, 8.97, 7.83], [0.24, 3.33, 7.66], [5.51, 9.35, 7.66], [4.14, 1.07, 7.6], [1.91, 10.85, 7.56], [1.61, 7.08, 7.6], [3.85, 4.84, 7.55], [2.87, 0.06, 9.18], [2.88, 6.08, 9.18], [1.09, 2.98, 9.29], [4.67, 9.0, 9.29], [2.98, 2.9, 9.3], [2.77, 8.91, 9.3], [0.97, 1.01, 9.2], [4.65, 10.97, 9.46], [4.79, 7.02, 9.2], [1.11, 4.96, 9.46], [5.74, 0.05, 10.97], [0.01, 6.07, 10.97], [3.88, 3.02, 10.98], [1.87, 9.03, 10.98], [0.05, 2.94, 10.92], [5.7, 8.95, 10.92], [3.82, 1.06, 10.97], [1.88, 10.99, 10.92], [1.93, 7.07, 10.97], [3.88, 4.97, 10.92], [2.88, 0.0, 12.61], [2.88, 6.01, 12.61], [0.96, 3.01, 12.61], [4.79, 9.02, 12.61], [2.88, 3.01, 12.61], [2.88, 9.02, 12.61], [0.96, 1.05, 12.61], [4.79, 10.98, 12.61], [4.79, 7.07, 12.61], [0.96, 4.96, 12.61], [5.75, 0.0, 14.27], [5.75, 6.01, 14.27], [3.84, 3.01, 14.27], [1.92, 9.02, 14.27], [5.75, 3.01, 14.27], [5.75, 9.02, 14.27], [3.84, 1.05, 14.27], [1.92, 10.98, 14.27], [1.92, 7.07, 14.27], [3.84, 4.96, 14.27], [2.88, 0.0, 15.93], [2.88, 6.01, 15.93], [0.96, 3.01, 15.93], [4.79, 9.02, 15.93], [2.88, 3.01, 15.93], [2.88, 9.02, 15.93], [0.96, 1.05, 15.93], [4.79, 10.98, 15.93], [4.79, 7.07, 15.93], [0.96, 4.96, 15.93], [5.75, 0.0, 17.59], [5.75, 6.01, 17.59], [3.84, 3.01, 17.59], [1.92, 9.02, 17.59], [5.75, 3.01, 17.59], [5.75, 9.02, 17.59], [3.84, 1.05, 17.59], [1.92, 10.98, 17.59], [1.92, 7.07, 17.59], [3.84, 4.96, 17.59], [2.88, 0.0, 19.25], [2.88, 6.01, 19.25], [0.96, 3.01, 19.25], [4.79, 9.02, 19.25], [2.88, 3.01, 19.25], [2.88, 9.02, 19.25], [0.96, 1.05, 19.25], [4.79, 10.98, 19.25], [4.79, 7.07, 19.25], [0.96, 4.96, 19.25], [5.75, 12.03, 20.86], [5.75, 6.01, 20.87], [3.84, 3.01, 20.89], [1.92, 9.02, 20.88], [5.75, 3.01, 20.93], [0.0, 9.02, 20.93], [3.84, 1.04, 20.92], [1.91, 10.98, 20.92], [1.91, 7.06, 20.92], [3.84, 4.97, 20.92], [2.87, 0.0, 22.53], [2.88, 6.02, 22.53], [0.92, 3.01, 22.61], [4.83, 9.02, 22.61], [2.85, 3.01, 22.56], [2.9, 9.02, 22.56], [0.93, 1.06, 22.58], [4.82, 10.97, 22.58], [4.82, 7.08, 22.58], [0.93, 4.95, 22.58], [5.75, 0.0, 24.14], [5.75, 6.01, 24.14], [3.76, 3.01, 24.2], [1.98, 9.02, 24.2], [5.69, 3.01, 24.31], [0.06, 9.02, 24.31], [3.74, 1.0, 24.23], [2.01, 11.03, 24.23], [2.01, 7.01, 24.23], [3.74, 5.02, 24.23], [2.88, 9.02, 35.35], [0.0, 9.02, 35.65], [0.0, 9.02, 32.61], [2.88, 9.02, 32.52], [2.82, 9.02, 29.62], [5.7, 9.03, 29.57], [5.66, 9.02, 26.39], [2.85, 9.02, 26.68], [2.88, 3.01, 35.35], [0.0, 3.01, 35.65], [0.0, 3.01, 32.61], [2.88, 3.01, 32.52], [2.93, 3.01, 29.62], [0.05, 3.01, 29.57], [0.08, 3.01, 26.4], [2.88, 3.01, 26.67], [0.0, 0.0, 35.35], [2.88, 0.0, 35.65], [2.88, 12.03, 32.61], [0.0, 0.0, 32.52], [0.0, 0.0, 29.69], [2.88, 0.0, 29.61], [2.87, 0.0, 25.88], [5.74, 12.03, 26.82], [0.0, 6.02, 35.35], [2.88, 6.02, 35.65], [2.88, 6.01, 32.61], [0.0, 6.01, 32.52], [0.0, 6.02, 29.69], [2.88, 6.02, 29.61], [2.87, 6.01, 25.88], [5.74, 6.02, 26.82]], "relaxed_positions_A": [[5.73, 11.67, 7.76], [0.03, 5.65, 7.76], [4.19, 2.96, 7.84], [1.57, 8.97, 7.83], [0.24, 3.33, 7.66], [5.51, 9.35, 7.66], [4.14, 1.07, 7.6], [1.91, 10.85, 7.56], [1.61, 7.08, 7.6], [3.85, 4.84, 7.55], [2.87, 0.06, 9.18], [2.88, 6.08, 9.18], [1.09, 2.98, 9.29], [4.67, 9.0, 9.29], [2.98, 2.9, 9.3], [2.77, 8.91, 9.3], [0.97, 1.01, 9.2], [4.65, 10.97, 9.46], [4.79, 7.02, 9.2], [1.11, 4.96, 9.46], [5.74, 0.05, 10.97], [0.01, 6.07, 10.97], [3.88, 3.02, 10.98], [1.87, 9.03, 10.98], [0.05, 2.94, 10.92], [5.7, 8.95, 10.92], [3.82, 1.06, 10.97], [1.88, 10.99, 10.92], [1.93, 7.07, 10.97], [3.88, 4.97, 10.92], [2.88, 0.0, 12.61], [2.88, 6.01, 12.61], [0.96, 3.01, 12.61], [4.79, 9.02, 12.61], [2.88, 3.01, 12.61], [2.88, 9.02, 12.61], [0.96, 1.05, 12.61], [4.79, 10.98, 12.61], [4.79, 7.07, 12.61], [0.96, 4.96, 12.61], [5.75, 0.0, 14.27], [5.75, 6.01, 14.27], [3.84, 3.01, 14.27], [1.92, 9.02, 14.27], [5.75, 3.01, 14.27], [5.75, 9.02, 14.27], [3.84, 1.05, 14.27], [1.92, 10.98, 14.27], [1.92, 7.07, 14.27], [3.84, 4.96, 14.27], [2.88, 0.0, 15.93], [2.88, 6.01, 15.93], [0.96, 3.01, 15.93], [4.79, 9.02, 15.93], [2.88, 3.01, 15.93], [2.88, 9.02, 15.93], [0.96, 1.05, 15.93], [4.79, 10.98, 15.93], [4.79, 7.07, 15.93], [0.96, 4.96, 15.93], [5.75, 0.0, 17.59], [5.75, 6.01, 17.59], [3.84, 3.01, 17.59], [1.92, 9.02, 17.59], [5.75, 3.01, 17.59], [5.75, 9.02, 17.59], [3.84, 1.05, 17.59], [1.92, 10.98, 17.59], [1.92, 7.07, 17.59], [3.84, 4.96, 17.59], [2.88, 0.0, 19.25], [2.88, 6.01, 19.25], [0.96, 3.01, 19.25], [4.79, 9.02, 19.25], [2.88, 3.01, 19.25], [2.88, 9.02, 19.25], [0.96, 1.05, 19.25], [4.79, 10.98, 19.25], [4.79, 7.07, 19.25], [0.96, 4.96, 19.25], [5.75, 12.03, 20.88], [5.75, 6.01, 20.88], [3.84, 3.01, 20.9], [1.92, 9.02, 20.9], [5.75, 3.01, 20.92], [0.0, 9.02, 20.92], [3.84, 1.05, 20.91], [1.91, 10.98, 20.91], [1.91, 7.06, 20.91], [3.84, 4.97, 20.91], [2.88, 0.0, 22.54], [2.88, 6.01, 22.54], [0.93, 3.01, 22.62], [4.83, 9.02, 22.62], [2.85, 3.01, 22.54], [2.9, 9.02, 22.54], [0.93, 1.07, 22.57], [4.82, 10.96, 22.57], [4.82, 7.08, 22.57], [0.93, 4.95, 22.57], [5.75, 0.0, 24.15], [5.75, 6.01, 24.15], [3.76, 3.01, 24.21], [1.99, 9.02, 24.21], [5.71, 3.01, 24.31], [0.04, 9.02, 24.31], [3.73, 1.01, 24.22], [2.02, 11.02, 24.22], [2.02, 7.02, 24.22], [3.73, 5.0, 24.22], [2.88, 9.03, 35.38], [0.0, 9.02, 35.68], [-0.0, 9.02, 32.65], [2.88, 9.02, 32.56], [2.85, 9.02, 29.67], [5.73, 9.02, 29.59], [5.66, 9.02, 26.39], [2.85, 9.02, 26.71], [2.88, 3.01, 35.38], [0.0, 3.01, 35.68], [-0.0, 3.01, 32.65], [2.88, 3.01, 32.56], [2.9, 3.01, 29.67], [0.02, 3.01, 29.59], [0.09, 3.01, 26.39], [2.9, 3.01, 26.71], [-0.0, 0.01, 35.38], [2.88, 0.0, 35.68], [2.88, 12.03, 32.65], [-0.0, 0.0, 32.56], [-0.0, 0.0, 29.73], [2.88, 0.0, 29.62], [2.88, 0.0, 25.89], [5.75, 12.03, 26.84], [-0.0, 6.02, 35.38], [2.88, 6.02, 35.68], [2.88, 6.01, 32.65], [-0.0, 6.02, 32.56], [-0.0, 6.02, 29.73], [2.88, 6.02, 29.62], [2.88, 6.01, 25.89], [5.75, 6.01, 26.84]], "largest_force_eV_per_A": 0.011}, "notes_on_the_results": {"warnings": ["The Fermi level has reached r²SCAN's own conduction band, whose carriers hold it back, so the barriers are less sure. The edges are read just behind the relaxed atoms.", "A negative barrier's size isn't reliable, since the edges were corrected after the charge had settled, and the k-mesh misses the band's extremum. It means that there is little or no barrier, and that the other is about the gap."]}, "run_times": ["structure search with the learned potential PET-MAD and D3 (142 atoms): 735 s on 16 vCPUs (AMD EPYC).", "r²SCAN+rVV10 potentials and edges of a bulk crystal in our DFT code (10 atoms): 6 s on 16 vCPUs (AMD EPYC).", "HSE06 band edges of a bulk crystal in our DFT code (10 atoms): 8 s on 16 vCPUs (AMD EPYC).", "r²SCAN+rVV10 relaxation of a slab in our DFT code, 3 runs (32 to 142 atoms): 41 to 413 s each on 16 vCPUs (Intel Xeon).", "r²SCAN+rVV10 single point of a slab in our DFT code (142 atoms): 154 s on 60 vCPUs (AMD EPYC).", "r²SCAN+rVV10 single point of a slab in our DFT code, 2 runs (32 to 110 atoms): 26 to 272 s each on 16 vCPUs (Intel Xeon)."]}